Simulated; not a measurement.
{"formula": "Sr2As6O11", "space_group": "P1", "property": "elastic stiffness", "method": {"name": "r²SCAN, from the stresses under strains of about 1% with the atoms relaxed, at 0 K", "program": "dft", "known_error": "In our tests of r²SCAN on semiconductors and insulators without moments, the bulk modulus was typically 6% from the measured one (167 crystals), and the shear modulus 4%, mostly too high (57)."}, "notes": ["The constants are the independent ones, in Voigt's notation, with x along a and y in the plane of a and b.", "The first three moduli are a polycrystal's, as Hill's means of Reuss's and Voigt's bounds, and they give the sound speeds and the Debye temperature. The hydrostatic bulk modulus is a single crystal's, in the limit of zero pressure. The minimum conductivity is Cahill's estimate of what vibrations alone would carry in the same solid fully disordered, at high temperature, and isn't the crystal's.", "An elastically stable crystal can still have unstable vibrations.", "The remaining notes are on the crystal's structure and ground state.", "The gap in r²SCAN is typically 20 to 30% too narrow, by our tests."], "structure": {"cell": {"a": 5.206, "b": 6.895, "c": 8.998, "alpha": 70.06, "beta": 84.93, "gamma": 82.23}, "sites": [["Sr", "1a", 0, 0, 0], ["Sr", "1a", 0.4536, 0.6241, 0.8458], ["As", "1a", 0.0386, 0.9151, 0.5452], ["As", "1a", 0.4752, 0.7053, 0.3458], ["As", "1a", 0.4963, 0.1886, 0.2569], ["As", "1a", 0.5069, 0.1588, 0.7162], ["As", "1a", 0.9704, 0.4447, 0.1708], ["As", "1a", 0.979, 0.4305, 0.6253], ["O", "1a", 0.0127, 0.6357, 0.9973], ["O", "1a", 0.1131, 0.9737, 0.7042], ["O", "1a", 0.2036, 0.7481, 0.2474], ["O", "1a", 0.2275, 0.2472, 0.1308], ["O", "1a", 0.233, 0.3357, 0.7656], ["O", "1a", 0.3563, 0.773, 0.5235], ["O", "1a", 0.5166, 0.9645, 0.893], ["O", "1a", 0.6258, 0.9482, 0.2361], ["O", "1a", 0.7089, 0.3353, 0.1018], ["O", "1a", 0.7331, 0.3168, 0.7689], ["O", "1a", 0.8899, 0.6741, 0.6577]], "relaxed_in": "r²SCAN", "starting_structure": "a guess, made by putting other elements into another crystal's structure, and relaxing or resizing it with learned potentials"}, "values": {"bulk_modulus_GPa": 34.9, "shear_modulus_GPa": 19.7, "young_modulus_GPa": 49.8, "poisson_ratio": 0.26, "elastically_stable": true, "elastic_constants_GPa": {"C11": 104, "C12": 30.2, "C13": 24.9, "C22": 61.5, "C23": 16.5, "C33": 47.2, "C44": 14.3, "C55": 16.4, "C66": 31.2, "C14": -4.7, "C15": -10.6, "C16": -0.5, "C24": -5.1, "C25": -9.3, "C26": 11.1, "C34": -1.0, "C35": -4.4, "C36": 2.3, "C45": -0.1, "C46": -4.8, "C56": -3.7}, "density_g_per_cm3": 4.42, "hydrostatic_bulk_modulus_GPa": 30.3, "bulk_modulus_bounds_GPa": [30.3, 39.5], "shear_modulus_bounds_GPa": [17.7, 21.8], "universal_anisotropy_index": 1.5, "bulk_over_shear_modulus": 1.77, "young_moduli_along_x_y_z_GPa": [77.9, 45.1, 39.5], "linear_compressibilities_along_x_y_z_per_TPa": [3.5, 13.3, 16.2], "longitudinal_sound_speed_km_per_s": 3.72, "transverse_sound_speed_km_per_s": 2.11, "mean_sound_speed_km_per_s": 2.35, "debye_temperature_K": 278, "minimum_lattice_thermal_conductivity_W_per_m_K": 0.7}, "ground_state": {"method": "r²SCAN", "program": "dft", "energy_above_hull_meV_per_atom": 5, "magnetic_order": "none"}, "run_times": {"this_property": ["r²SCAN relaxation in a fixed cell for the elastic constants, 13 runs (19 atoms, 72 k-points): from 28 s (4 steps) to 62 s (8 steps) on 16 vCPUs (AMD EPYC), summing to 10 min."]}}